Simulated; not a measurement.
{"material": "Pnma TiB(001) on P2₁/c ZrO₂(11-1)", "family": "metals on semiconductors and insulators", "design": {"substrate": "ZrO2", "film": "TiB", "fit": 1}, "method": "One abrupt interface between two stoichiometric slabs in vacuum, at 0 K, with the film strained to the substrate. Indices are on the axes of each space group's standard setting. Each crystal was relaxed beforehand in r²SCAN+rVV10 in VASP. The learned potential PET-MAD ranked its faces and endings, and with D3 chose the arrangement, and but for magnetic metals and some other magnets set the film's thinning and inner displacements and each slab's far face, which DFT holds as they are. r²SCAN+rVV10 in our DFT code (PAW, 480 eV, dipole correction) relaxed up to 6 Å on each side of the interface, and the same atoms of each slab alone, for up to three pairs of endings. The values are those of the pair with the highest work of separation less the cost of its two cuts, which is the potential's less what the bare slabs gain in DFT. Band edges are those of the unstrained bulk crystals in HSE06, plus any spin–orbit shift from r²SCAN in VASP, lined up by the atoms' potentials in each slab's middle, and followed to the interface along any field there.", "check_against_measurements": {"summary": "The barriers were compared with published measurements on 249 pairs, whatever face was measured and with a pair's two barriers related by its measured gap, and were 0.45 eV off for electrons and 0.53 for holes (root mean square), with the largest misses on wide gaps. Their differences between two substrates under one metal beat predicting none, though for electrons only narrowly without the gaps of over 5 eV, but those between two metals on one substrate didn't: they were 0.44 eV off against 0.38, though 70% of those measured at 0.2 eV or more had the right sign. The works were compared with those of 62 pairs, mostly from liquid drops on ceramics or glass and then raised by 28% (the median by which the solid metals' calculated surface energies exceed their liquids' measured surface tensions), and were 0.76 J/m² too high on average, most of all on nitrides, SiC and diamond, and their differences were worse than predicting none (1.04 against 0.54 J/m²). The dipole is unchecked. Where two metals' barriers were calculated to differ by 0.65 eV or more, the measured difference was typically a third of that, so a ranking of metals is the calculation's, and may not hold in real contacts. The 25 electron barriers that were calculated at 0.6 eV or less, with 1.5 eV or more for holes, were 0.5 eV too low on average. About a fifth of the library was added after this comparison: most of its magnets, ordered alloys and semimetals, every crystal of over 24 atoms, and those with Pr, Nd or a noble gas. Eleven electron barriers with those metals, seven of them Cr's, were then 0.77 eV off, or 0.43 without Cr on BN, which was 2.2 eV too low. Three more were stopped unfinished.", "properties": {"electron barrier": {"bar": "missed, with an error in a change of substrate of 0.63 eV, against a bar of 0.40 and 1.31 for predicting no change", "least_change_taken_as_resolved": "0.65 eV"}, "hole barrier": {"bar": "missed, with an error in a change of substrate of 0.80 eV, against a bar of 0.40 and 1.71 for predicting no change", "least_change_taken_as_resolved": "0.8 eV"}}, "failed": {"a barrier's change between two metals on one substrate": "an error of 0.44 eV, against a bar of 0.40 and 0.38 for predicting no change", "work of separation": "an error in a change of 1.04 J/m², against a bar of 0.45 and 0.54 for predicting no change"}}, "known_limit": "Against measurements of liquid metals on crystals with a gap, this method's works of separation did worse than predicting no change. They are those of ideal, clean faces, and can be many times the measured ones, above all on diamond, SiC and nitrides.", "warnings": ["Nothing tests how far the two crystals would react in time, or whether this interface could be grown. Other faces, endings or oxygen contents can give very different values."], "caution": "Some of these results are doubtful; see the notes after them.", "substrate": {"formula": "ZrO2", "space_group": "P2_1/c", "lattice_lengths_A": [5.141, 5.22, 5.318], "face": "(11-1)", "cells_in_the_ending": 1, "outer_planes_before_relaxing": "O, O₂ at 0.5 Å, Zr₂O at 1.0 Å, Zr₂O at 1.4 Å", "on_the_relaxed_bare_face": "each element's outermost atom lies at a depth of 0.0 Å for O and 0.9 Å for Zr", "hse06_gap_eV": 5.2, "r2scan_rvv10_gap_without_spin_orbit_coupling_eV": 4.13, "spin_orbit_coupling_included": true, "bare_ionisation_energy_eV": 7.84, "bare_electron_affinity_eV": 2.64}, "film": {"formula": "TiB", "space_group": "Pnma", "lattice_lengths_A": [6.101, 3.047, 4.554], "face": "(001)", "cells_in_the_ending": 1, "outer_planes_before_relaxing": "TiB, TiB at 1.1 Å, TiB at 2.3 Å", "on_the_relaxed_bare_face": "each element's outermost atom lies at a depth of 0.0 Å for Ti and 0.3 Å for B", "note": "The lattice lengths are the unstrained crystal's, and the bare levels the strained film's.", "bare_work_function_eV": 3.71}, "fit": "5 cells of TiB(001) on 2 of ZrO₂(11-1), with [1-10] along [101], in 89.0 Å² and 264 atoms; the film is strained by −0.4% and −3.9% in the plane and +0.9% along its normal", "values": {"electron_barrier_eV": 1.31, "hole_barrier_eV": 3.89, "work_of_separation_J_per_m2": 2.24, "shortest_distance_across_A": 2.04, "interface_dipole_eV": -0.24}, "standard_errors": {}, "definitions": {"electron_barrier_eV": "The substrate's conduction edge less the Fermi level.", "hole_barrier_eV": "The Fermi level less the substrate's valence edge.", "work_of_separation_J_per_m2": "The energy to part the interface into two relaxed slabs, with the film still strained.", "shortest_distance_across_A": "The shortest distance between an atom of the substrate and one of the film.", "interface_dipole_eV": "How far joining raises the film's levels against the substrate's, from where a common vacuum level puts them."}, "search": ["the learned potential PET-MAD, with D3's dispersion, relaxed 48 placings of 3 pairs of endings, and has a work of separation of 2.74 J/m² for this one", "ZrO₂ ends, before relaxing and in one cell of its face, in O, O₂ at 0.5 Å, Zr₂O at 1.0 Å, Zr₂O at 1.4 Å", "TiB ends, before relaxing and in one cell of its face, in TiB, TiB at 1.1 Å, TiB at 2.3 Å"], "other_endings": ["in the same DFT with TiB ending in TiB, TiB at 1.3 Å, TiB at 2.3 Å, which ranks 0.16 J/m² behind: electron barrier 1.21 eV, hole barrier 3.99 eV, dipole −0.25 eV and work of separation 2.01 J/m², with a bare work function of 3.60 eV for TiB and Ti–O nearest across (its joined cell's furthest atom, of O, moved 0.88 Å)", "in the same DFT with TiB ending in B, TiB at 1.0 Å, TiB at 2.2 Å, which ranks 0.19 J/m² behind: electron barrier 1.28 eV, hole barrier 3.92 eV, dipole −0.11 eV and work of separation 2.28 J/m², with a bare work function of 3.81 eV for TiB and B–O nearest across (its joined cell's furthest atom, of B, moved 1.08 Å)"], "bonding": "shortest distance across 2.04 Å (Ti–O, the film's atom first); contacts within 1.17 times their covalent radii and 0.7 Å of both atoms' shortest: Ti–O 19.1 per nm² at 2.04–2.31 Å, B–Zr 11.2 per nm² at 2.42–2.98 Å, Ti–Zr 1.1 per nm² at 2.77 Å", "structure": {"cell_A": [[6.774, 0.0, 0.0], [-0.273, 13.133, 0.0], [0.0, 0.0, 46.08]], "symbols": "O O O Zr O Zr Zr O Zr O O O O O O Zr O Zr Zr O Zr O O O O O O Zr O Zr Zr O Zr O O O O O O Zr O Zr Zr O Zr O O O O O O Zr O Zr Zr O Zr O O O O O O Zr O Zr Zr O Zr O O O O O O Zr O Zr Zr O Zr O O O O O O Zr O Zr Zr O Zr O O O O O O Zr O Zr Zr O Zr O O O O O O Zr O Zr Zr O Zr O O O O O O Zr O Zr Zr O Zr O O O O O O Zr O Zr Zr O Zr O O O Ti B B Ti Ti B B Ti Ti B B Ti Ti B B Ti Ti B B Ti Ti B B Ti Ti B B Ti Ti B B Ti Ti B B Ti Ti B B Ti Ti B B Ti Ti B B Ti Ti B B Ti Ti B B Ti Ti B B Ti Ti B B Ti Ti B B Ti Ti B B Ti Ti B B Ti Ti B B Ti Ti B B Ti Ti B B Ti Ti B B Ti Ti B B Ti Ti B B Ti Ti B B Ti Ti B B Ti Ti B B Ti Ti B B Ti Ti B B Ti", "substrate_atoms": 144, "positions_from_the_learned_potential_A": [[4.4, 2.14, 7.02], [1.41, 1.27, 7.47], [6.15, 4.51, 7.56], [6.16, 2.23, 7.91], [6.01, 0.11, 7.95], [4.51, 5.89, 8.19], [1.16, 5.18, 8.47], [3.12, 4.3, 8.17], [3.01, 2.24, 8.45], [3.23, 0.07, 8.98], [1.01, 3.2, 9.17], [4.98, 2.36, 9.52], [4.26, 6.18, 10.16], [1.47, 5.46, 10.55], [2.77, 2.03, 10.74], [6.24, 6.39, 11.09], [6.05, 4.34, 11.24], [1.25, 3.4, 11.32], [4.73, 2.78, 11.51], [6.7, 1.85, 11.64], [2.96, 6.4, 11.78], [3.22, 4.19, 12.1], [4.5, 0.75, 12.29], [4.93, 6.53, 12.66], [1.03, 3.82, 13.35], [4.98, 3.03, 13.73], [2.74, 6.17, 13.92], [2.99, 3.96, 14.25], [2.79, 1.92, 14.4], [4.75, 1.02, 14.51], [1.48, 0.35, 14.67], [-0.09, 6.01, 14.78], [6.49, 3.98, 14.93], [-0.03, 1.76, 15.26], [4.5, 4.9, 15.45], [1.68, 4.11, 15.83], [4.55, 1.4, 16.51], [1.73, 0.62, 16.89], [6.26, 3.75, 17.08], [6.51, 1.54, 17.41], [2.79, 6.07, 17.57], [4.75, 5.17, 17.68], [1.48, 4.5, 17.83], [3.44, 3.6, 17.94], [3.24, 1.56, 18.1], [-0.03, 5.91, 18.43], [1.25, 2.48, 18.62], [5.2, 1.7, 19.0], [4.55, 5.55, 19.68], [1.75, 4.71, 20.08], [3.01, 1.36, 20.25], [6.55, 5.68, 20.52], [6.37, 3.67, 20.93], [1.53, 2.74, 20.88], [5.05, 2.02, 20.98], [0.2, 1.18, 21.0], [3.19, 5.77, 21.23], [3.57, 3.49, 21.64], [4.78, 0.07, 21.64], [5.18, 6.1, 21.98], [1.44, 2.74, 23.05], [5.47, 2.1, 23.43], [3.05, 5.56, 23.36], [3.39, 3.18, 23.66], [3.26, 1.25, 24.29], [5.12, 0.35, 24.62], [5.11, 6.08, 23.92], [0.34, 5.17, 23.86], [0.09, 3.29, 24.66], [1.13, 0.94, 25.65], [4.93, 4.2, 24.52], [2.45, 3.67, 25.56], [0.88, 8.71, 7.02], [4.66, 7.84, 7.47], [2.62, 11.07, 7.56], [2.64, 8.8, 7.91], [2.48, 6.68, 7.95], [0.99, 12.46, 8.19], [4.41, 11.75, 8.47], [6.37, 10.86, 8.17], [6.26, 8.8, 8.45], [6.48, 6.64, 8.98], [4.26, 9.76, 9.17], [1.45, 8.93, 9.52], [0.74, 12.74, 10.16], [4.72, 12.02, 10.55], [6.02, 8.6, 10.74], [2.72, 12.96, 11.09], [2.53, 10.91, 11.24], [4.5, 9.97, 11.32], [1.21, 9.34, 11.51], [3.17, 8.42, 11.64], [6.21, 12.96, 11.78], [6.47, 10.76, 12.1], [0.97, 7.32, 12.29], [1.4, 13.1, 12.66], [4.28, 10.39, 13.35], [1.46, 9.6, 13.73], [5.99, 12.74, 13.92], [6.24, 10.52, 14.25], [6.04, 8.49, 14.4], [1.23, 7.58, 14.51], [4.73, 6.92, 14.67], [3.16, 12.58, 14.78], [2.96, 10.54, 14.93], [3.22, 8.33, 15.26], [0.97, 11.47, 15.45], [4.93, 10.68, 15.83], [1.03, 7.97, 16.51], [4.98, 7.18, 16.89], [2.74, 10.32, 17.08], [2.99, 8.1, 17.41], [6.04, 12.64, 17.57], [1.23, 11.73, 17.68], [4.73, 11.07, 17.83], [-0.09, 10.16, 17.94], [6.49, 8.13, 18.1], [3.22, 12.48, 18.43], [4.5, 9.05, 18.62], [1.68, 8.26, 19.0], [1.03, 12.12, 19.68], [5.03, 11.25, 20.1], [6.26, 7.99, 20.25], [3.03, 12.25, 20.52], [2.83, 10.24, 20.95], [4.77, 9.31, 20.92], [1.5, 8.63, 20.96], [3.43, 7.79, 21.04], [6.46, 12.32, 21.29], [0.04, 10.05, 21.82], [1.25, 6.69, 21.64], [1.68, 12.57, 22.05], [4.63, 9.42, 23.09], [1.86, 8.64, 23.68], [6.3, 12.46, 23.5], [6.53, 9.58, 23.84], [6.41, 7.58, 24.32], [1.56, 6.64, 24.58], [1.57, 12.87, 23.95], [3.46, 11.85, 24.11], [3.17, 9.95, 24.66], [3.88, 6.58, 25.64], [1.06, 10.95, 24.87], [5.26, 9.47, 25.71], [5.93, 0.57, 39.06], [6.42, 11.7, 38.77], [2.27, 2.31, 38.06], [3.2, 0.24, 37.93], [5.66, 12.06, 36.71], [4.98, 1.01, 36.64], [3.74, 12.99, 35.74], [3.05, 1.94, 35.64], [5.8, 0.62, 34.46], [6.48, 11.67, 34.34], [2.26, 2.32, 33.45], [3.21, 0.24, 33.34], [5.67, 12.06, 32.17], [5.0, 1.01, 32.06], [3.74, 13.0, 31.17], [3.06, 1.95, 31.02], [5.78, 0.64, 29.89], [6.48, 11.68, 29.85], [2.22, 2.32, 28.78], [3.2, 0.26, 28.82], [5.64, 12.07, 27.73], [4.97, 0.98, 27.41], [3.7, 12.92, 26.8], [3.01, 1.77, 26.38], [0.46, 3.2, 39.06], [1.22, 1.19, 38.77], [3.57, 4.94, 38.06], [4.5, 2.87, 37.93], [0.46, 1.56, 36.71], [6.28, 3.64, 36.64], [5.31, 2.48, 35.74], [4.35, 4.57, 35.64], [0.32, 3.25, 34.46], [1.28, 1.17, 34.34], [3.56, 4.95, 33.45], [4.51, 2.86, 33.34], [0.47, 1.55, 32.17], [6.3, 3.63, 32.06], [5.31, 2.49, 31.16], [4.36, 4.56, 31.0], [0.3, 3.26, 29.83], [1.26, 1.19, 29.75], [3.54, 4.95, 28.76], [4.49, 2.86, 28.69], [0.41, 1.5, 27.5], [6.28, 3.62, 27.24], [5.23, 2.41, 26.56], [4.35, 4.56, 26.43], [1.76, 5.82, 39.06], [2.52, 3.82, 38.77], [4.87, 7.56, 38.06], [5.8, 5.49, 37.93], [1.76, 4.18, 36.71], [0.81, 6.27, 36.64], [6.61, 5.11, 35.74], [5.65, 7.19, 35.64], [1.62, 5.88, 34.46], [2.58, 3.79, 34.34], [4.86, 7.57, 33.45], [5.81, 5.49, 33.34], [1.77, 4.18, 32.17], [0.82, 6.26, 32.06], [6.62, 5.1, 31.15], [5.66, 7.17, 31.04], [1.62, 5.87, 29.85], [2.56, 3.8, 29.67], [4.87, 7.58, 28.83], [5.8, 5.49, 28.72], [1.74, 4.17, 27.45], [0.85, 6.28, 27.32], [6.54, 5.19, 26.63], [5.76, 7.35, 26.43], [3.06, 8.45, 39.06], [3.82, 6.44, 38.77], [6.17, 10.19, 38.06], [0.33, 8.12, 37.93], [3.06, 6.81, 36.71], [2.11, 8.89, 36.64], [1.14, 7.74, 35.74], [0.18, 9.82, 35.64], [2.92, 8.5, 34.46], [3.88, 6.42, 34.34], [6.16, 10.2, 33.45], [0.34, 8.12, 33.34], [3.07, 6.8, 32.17], [2.12, 8.89, 32.06], [1.15, 7.73, 31.16], [0.19, 9.81, 31.09], [2.95, 8.48, 29.91], [3.88, 6.41, 29.71], [6.17, 10.2, 28.92], [0.34, 8.1, 28.8], [3.1, 6.83, 27.51], [2.19, 8.87, 27.63], [1.18, 7.84, 26.74], [0.35, 9.91, 26.65], [4.36, 11.07, 39.06], [5.12, 9.07, 38.77], [0.7, 12.82, 38.06], [1.63, 10.75, 37.93], [4.36, 9.44, 36.71], [3.41, 11.52, 36.64], [2.44, 10.36, 35.74], [1.48, 12.45, 35.64], [4.22, 11.13, 34.46], [5.18, 9.05, 34.34], [0.69, 12.83, 33.45], [1.64, 10.74, 33.34], [4.37, 9.43, 32.17], [3.42, 11.51, 32.06], [2.44, 10.36, 31.18], [1.49, 12.46, 31.08], [4.24, 11.13, 29.94], [5.18, 9.04, 29.79], [0.67, 12.84, 28.9], [1.64, 10.74, 28.9], [4.44, 9.47, 27.61], [3.45, 11.5, 27.66], [2.54, 10.34, 26.94], [1.49, 12.3, 26.69]], "relaxed_positions_A": [[4.4, 2.14, 7.02], [1.41, 1.27, 7.47], [6.15, 4.51, 7.56], [6.16, 2.23, 7.91], [6.01, 0.11, 7.95], [4.51, 5.89, 8.19], [1.16, 5.18, 8.47], [3.12, 4.3, 8.17], [3.01, 2.24, 8.45], [3.23, 0.07, 8.98], [1.01, 3.2, 9.17], [4.98, 2.36, 9.52], [4.26, 6.18, 10.16], [1.47, 5.46, 10.55], [2.77, 2.03, 10.74], [6.24, 6.39, 11.09], [6.05, 4.34, 11.24], [1.25, 3.4, 11.32], [4.73, 2.78, 11.51], [6.7, 1.85, 11.64], [2.96, 6.4, 11.78], [3.22, 4.19, 12.1], [4.5, 0.75, 12.29], [4.93, 6.53, 12.66], [1.03, 3.82, 13.35], [4.98, 3.03, 13.73], [2.74, 6.17, 13.92], [2.99, 3.96, 14.25], [2.79, 1.92, 14.4], [4.75, 1.02, 14.51], [1.48, 0.35, 14.67], [-0.09, 6.01, 14.78], [6.49, 3.98, 14.93], [-0.03, 1.76, 15.26], [4.5, 4.9, 15.45], [1.68, 4.11, 15.83], [4.55, 1.4, 16.51], [1.73, 0.62, 16.89], [6.26, 3.75, 17.08], [6.51, 1.54, 17.41], [2.79, 6.07, 17.57], [4.75, 5.17, 17.68], [1.48, 4.5, 17.83], [3.44, 3.6, 17.94], [3.24, 1.56, 18.1], [-0.03, 5.91, 18.43], [1.25, 2.48, 18.62], [5.2, 1.7, 19.0], [4.55, 5.55, 19.68], [1.75, 4.7, 20.06], [3.01, 1.37, 20.24], [6.54, 5.68, 20.54], [6.36, 3.66, 20.91], [1.51, 2.73, 20.9], [5.04, 2.03, 21.02], [0.2, 1.17, 20.98], [3.18, 5.77, 21.24], [3.55, 3.49, 21.64], [4.78, 0.06, 21.64], [5.18, 6.08, 21.99], [1.42, 2.71, 23.03], [5.46, 2.11, 23.38], [3.04, 5.56, 23.37], [3.37, 3.22, 23.68], [3.25, 1.28, 24.25], [5.06, 0.35, 24.58], [5.1, 6.08, 23.93], [0.36, 5.15, 23.84], [0.08, 3.28, 24.67], [1.16, 0.96, 25.66], [4.95, 4.21, 24.51], [2.46, 3.66, 25.56], [0.88, 8.71, 7.02], [4.66, 7.84, 7.47], [2.62, 11.07, 7.56], [2.64, 8.8, 7.91], [2.48, 6.68, 7.95], [0.99, 12.46, 8.19], [4.41, 11.75, 8.47], [6.37, 10.86, 8.17], [6.26, 8.8, 8.45], [6.48, 6.64, 8.98], [4.26, 9.76, 9.17], [1.45, 8.93, 9.52], [0.74, 12.74, 10.16], [4.72, 12.02, 10.55], [6.02, 8.6, 10.74], [2.72, 12.96, 11.09], [2.53, 10.91, 11.24], [4.5, 9.97, 11.32], [1.21, 9.34, 11.51], [3.17, 8.42, 11.64], [6.21, 12.96, 11.78], [6.47, 10.76, 12.1], [0.97, 7.32, 12.29], [1.4, 13.1, 12.66], [4.28, 10.39, 13.35], [1.46, 9.6, 13.73], [5.99, 12.74, 13.92], [6.24, 10.52, 14.25], [6.04, 8.49, 14.4], [1.23, 7.58, 14.51], [4.73, 6.92, 14.67], [3.16, 12.58, 14.78], [2.96, 10.54, 14.93], [3.22, 8.33, 15.26], [0.97, 11.47, 15.45], [4.93, 10.68, 15.83], [1.03, 7.97, 16.51], [4.98, 7.18, 16.89], [2.74, 10.32, 17.08], [2.99, 8.1, 17.41], [6.04, 12.64, 17.57], [1.23, 11.73, 17.68], [4.73, 11.07, 17.83], [-0.09, 10.16, 17.94], [6.49, 8.13, 18.1], [3.22, 12.48, 18.43], [4.5, 9.05, 18.62], [1.68, 8.26, 19.0], [1.03, 12.12, 19.68], [5.02, 11.25, 20.08], [6.26, 7.99, 20.24], [3.02, 12.25, 20.53], [2.82, 10.24, 20.94], [4.76, 9.31, 20.93], [1.49, 8.63, 20.99], [3.43, 7.79, 21.03], [6.45, 12.32, 21.29], [0.01, 10.05, 21.82], [1.26, 6.68, 21.61], [1.67, 12.56, 22.04], [4.62, 9.4, 23.08], [1.83, 8.67, 23.6], [6.29, 12.49, 23.49], [6.54, 9.57, 23.85], [6.42, 7.58, 24.28], [1.53, 6.63, 24.65], [1.54, 12.92, 23.95], [3.44, 11.86, 24.05], [3.16, 9.97, 24.61], [3.91, 6.64, 25.63], [1.09, 10.97, 24.84], [5.29, 9.48, 25.69], [5.97, 0.58, 39.08], [6.46, 11.71, 38.8], [2.31, 2.33, 38.08], [3.24, 0.26, 37.96], [5.7, 12.08, 36.74], [5.02, 1.03, 36.66], [3.77, 13.01, 35.77], [3.09, 1.96, 35.66], [5.84, 0.64, 34.48], [6.52, 11.69, 34.37], [2.3, 2.34, 33.47], [3.25, 0.25, 33.37], [5.71, 12.07, 32.19], [5.03, 1.02, 32.08], [3.78, 13.01, 31.2], [3.1, 1.97, 31.04], [5.83, 0.65, 29.91], [6.53, 11.69, 29.85], [2.27, 2.33, 28.8], [3.25, 0.26, 28.85], [5.68, 12.08, 27.76], [5.01, 1.0, 27.45], [3.76, 12.93, 26.79], [3.02, 1.8, 26.4], [0.49, 3.21, 39.08], [1.26, 1.2, 38.8], [3.61, 4.95, 38.08], [4.54, 2.88, 37.96], [0.5, 1.57, 36.74], [6.32, 3.66, 36.66], [5.35, 2.5, 35.77], [4.39, 4.58, 35.66], [0.36, 3.27, 34.48], [1.32, 1.18, 34.37], [3.6, 4.96, 33.47], [4.55, 2.88, 33.37], [0.51, 1.57, 32.19], [6.33, 3.65, 32.08], [5.35, 2.5, 31.18], [4.4, 4.58, 31.02], [0.36, 3.27, 29.87], [1.31, 1.2, 29.77], [3.59, 4.96, 28.79], [4.55, 2.88, 28.72], [0.45, 1.51, 27.52], [6.33, 3.63, 27.25], [5.28, 2.42, 26.57], [4.36, 4.56, 26.44], [1.79, 5.84, 39.08], [2.56, 3.83, 38.8], [4.91, 7.58, 38.08], [5.84, 5.51, 37.96], [1.8, 4.2, 36.74], [0.85, 6.28, 36.66], [6.65, 5.13, 35.77], [5.69, 7.21, 35.66], [1.66, 5.89, 34.48], [2.62, 3.81, 34.37], [4.9, 7.59, 33.47], [5.85, 5.5, 33.37], [1.81, 4.19, 32.19], [0.86, 6.28, 32.08], [6.66, 5.12, 31.18], [5.7, 7.19, 31.05], [1.67, 5.88, 29.88], [2.61, 3.81, 29.7], [4.91, 7.59, 28.83], [5.86, 5.5, 28.74], [1.77, 4.19, 27.48], [0.89, 6.29, 27.34], [6.57, 5.22, 26.61], [5.78, 7.37, 26.44], [3.09, 8.46, 39.08], [3.86, 6.46, 38.8], [6.21, 10.2, 38.08], [0.37, 8.14, 37.96], [3.1, 6.83, 36.74], [2.15, 8.91, 36.66], [1.17, 7.75, 35.77], [0.22, 9.84, 35.66], [2.96, 8.52, 34.48], [3.92, 6.44, 34.37], [6.2, 10.22, 33.47], [0.38, 8.13, 33.37], [3.11, 6.82, 32.19], [2.16, 8.9, 32.08], [1.18, 7.74, 31.18], [0.23, 9.82, 31.1], [2.99, 8.49, 29.93], [3.93, 6.43, 29.71], [6.22, 10.21, 28.92], [0.4, 8.12, 28.83], [3.13, 6.84, 27.52], [2.21, 8.88, 27.69], [1.22, 7.85, 26.74], [0.37, 9.92, 26.64], [4.39, 11.09, 39.08], [5.16, 9.08, 38.8], [0.74, 12.83, 38.08], [1.67, 10.76, 37.96], [4.4, 9.45, 36.74], [3.45, 11.54, 36.66], [2.47, 10.38, 35.77], [1.52, 12.46, 35.66], [4.26, 11.15, 34.48], [5.22, 9.06, 34.37], [0.72, 12.84, 33.47], [1.68, 10.76, 33.37], [4.41, 9.45, 32.19], [3.46, 11.53, 32.08], [2.48, 10.37, 31.2], [1.53, 12.47, 31.1], [4.29, 11.15, 29.95], [5.22, 9.05, 29.78], [0.72, 12.85, 28.91], [1.7, 10.75, 28.92], [4.48, 9.5, 27.58], [3.49, 11.53, 27.7], [2.58, 10.34, 26.94], [1.54, 12.31, 26.66]], "largest_force_eV_per_A": 0.041}, "notes_on_the_results": {"warnings": ["The joined cell has rearranged, moving an atom of O in ZrO₂ by 1.4 Å, and another search could end elsewhere."]}, "run_times": ["structure search with the learned potential PET-MAD and D3 (264 atoms): 1,018 s on 16 vCPUs (AMD EPYC).", "r²SCAN+rVV10 potentials and edges of a bulk crystal in our DFT code (12 atoms): 6 s on 16 vCPUs (AMD EPYC).", "HSE06 band edges of a bulk crystal in our DFT code (12 atoms): 7 s on 16 vCPUs (AMD EPYC).", "r²SCAN+rVV10 relaxation of a slab in our DFT code, 7 runs (120 to 264 atoms): 180 to 3,447 s each on 16 vCPUs (AMD EPYC, Intel Xeon).", "r²SCAN+rVV10 single point of a slab in our DFT code, 3 runs (264 atoms): 539 to 1,168 s each on 60 vCPUs (AMD EPYC, Intel Xeon).", "r²SCAN+rVV10 single point of a slab in our DFT code, 4 runs (120 to 144 atoms): 226 to 360 s each on 16 vCPUs (Intel Xeon)."]}